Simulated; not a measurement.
{"formula": "Sr2Mn12P7", "space_group": "P-6", "property": "magnetic ground state among collinear orders", "method": {"name": "r²SCAN", "program": "dft", "known_error": "On metals of V to Ni other than oxides and halides in our tests, it told rightly whether a magnet has a net moment or is an antiferromagnet in 82 of 96, made strong magnets' net moments 14% too large on average, and gave moments to 13 of 22 that have no magnetic order. Its competing phases and elements may have used any of our builds. Put on one zero, their energies agreed within 0.13 meV per atom in nine of ten, but about one magnetic run in fifty ended in another state."}, "notes": ["The moments are spins alone, and a site's is that within a sphere whose radius is about 0.4 of its atom's shortest bond.", "A label such as Mn1 counts that element's sites, in the structure's order.", "The polarisation is averaged over about 0.1 eV.", "Moments that are too large can reverse the polarisation's sign, as they do in iron.", "In our tests r²SCAN made most magnetic metals' net moments too large, a few by over half. A weak moment can be several times too large, and even a large one may not be real.", "r²SCAN's large moments on Mn made several metals' volumes over 5% too large in our tests."], "caution": "Some of these results are doubtful; see the notes after them.", "values": {"magnetic_order": "ferrimagnetic", "kind_of_order_is_decided_in_this_method": true, "net_moment_μB_per_formula_unit": 2.17, "magnetisation_T": 0.08, "site_moments_μB": {"Mn1": -3.27, "Mn2": -3.0, "Mn3": 3.23, "Mn4": 3.77, "P1": 0.04, "P2": 0.04}, "spin_polarisation_at_fermi_level_percent": 16, "list_of_orders": [{"order": "the ground state's order (spins opposed in none of the Mn1–Mn2 pairs at 2.60 Å, all of the Mn2–Mn3 pairs at 2.75 Å and none of the Mn3–Mn4 pairs at 2.76 Å)", "energy_meV_per_magnetic_atom": -232}, {"order": "spins opposed in 2/3 of the Mn1–Mn2 pairs at 2.60 Å, all of the Mn2–Mn3 pairs at 2.75 Å and none of the Mn3–Mn4 pairs at 2.76 Å", "energy_meV_per_magnetic_atom": -181}, {"order": "spins opposed in none of the Mn1–Mn2 pairs at 2.60 Å, all of the Mn2–Mn3 pairs at 2.75 Å and all of the Mn3–Mn4 pairs at 2.76 Å", "energy_meV_per_magnetic_atom": -159}, {"order": "spins opposed in all of the Mn1–Mn2 pairs at 2.60 Å, all of the Mn2–Mn3 pairs at 2.75 Å and all of the Mn3–Mn4 pairs at 2.76 Å", "energy_meV_per_magnetic_atom": -144}, {"order": "parallel spins", "energy_meV_per_magnetic_atom": 0}]}, "structure": {"cell": {"a": 9.706, "c": 3.903}, "sites": [["Sr", "1a", 0, 0, 0], ["Sr", "1d", "1/3", "2/3", 0.5], ["Mn", "3j", 0.0887, 0.3812, 0], ["Mn", "3j", 0.3899, 0.214, 0], ["Mn", "3k", 0.0503, 0.7638, 0.5], ["Mn", "3k", 0.5443, 0.1088, 0.5], ["P", "1e", "2/3", "1/3", 0], ["P", "3j", 0.0779, 0.6312, 0], ["P", "3k", 0.2603, 0.0445, 0.5]], "relaxed_in": "r²SCAN", "starting_structure": "a guess, made by putting other elements into a known structure and scaling its cell"}, "ground_state": {"method": "r²SCAN", "program": "dft", "energy_above_hull_meV_per_atom": 70}, "notes_on_the_results": {"notes": ["By their coarse meshes of k-points, the list's energies can be several meV off.", "Spins are parallel out to 2.60 Å, and opposed in all of the Mn2–Mn3 pairs at 2.75 Å and in none of the Mn3–Mn4 pairs at 2.76 Å.", "This is the lowest state found from 99 collinear starts. The list's distances and energies, per Mn, are from rougher runs with fewer k-points, on one structure close to the final one. With the two compared states relaxed and with the full k-points, this state lies 171 meV per Mn below parallel spins. The list leaves out further states, from −146 up."]}}